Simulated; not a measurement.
{"formula": "Sc2W4Si5", "space_group": "Ibam", "property": "Bader charges", "method": {"name": "r²SCAN, with Bader's analysis of the density", "program": "our DFT code", "known_error": "In our tests on over 100 crystals, our DFT code's and VASP's mean charges of an element differed by 0.01 e in the median, and by about 0.3 e at most, in perchlorates, where our DFT code's match a calculation with all the electrons."}, "notes": ["Sites are numbered by element in the order of the structure's list, and are given only where an element's atoms differ by 0.05 e or more.", "A Bader charge is not an oxidation state: in a salt it's usually smaller, and in an alloy it also counts how the atoms share the space.", "Our own script averages the atoms' charges, and gives any maximum of the density on a bond between two like atoms of a non-metal or metalloid to those atoms.", "Electrons between the atoms, as in an electride, count as an atom's unless the density has a maximum there.", "The values leave out spin–orbit coupling."], "values": {"mean_charges_e": {"Sc": 1.52, "W": 0.06, "Si": -0.65}, "charges_of_unlike_sites_e": {"W1": 0.1, "W2": 0.02, "Si1": -0.73, "Si2": -0.41, "Si3": -0.86}, "mean_basin_volumes_Å3": {"Sc": 10.3, "W": 16.9, "Si": 15.8}}, "structure": {"cell": {"a": 7.809, "b": 16.652, "c": 5.131}, "sites": [["Sc", "8j", 0.119, 0.1429, 0], ["W", "8g", 0, 0.3096, 0.25], ["W", "8j", 0.2468, 0.4378, 0], ["Si", "4a", 0, 0, 0.25], ["Si", "8j", 0.0798, 0.5623, 0], ["Si", "8j", 0.2039, 0.7893, 0]], "relaxed_in": "r²SCAN", "starting_structure": "a guess, made by putting other elements into another crystal's structure, and relaxing or resizing it with learned potentials"}, "ground_state": {"method": "r²SCAN", "program": "our DFT code", "energy_above_hull_meV_per_atom": 37, "magnetic_order": "none"}, "run_times": {"this_property": ["Our DFT code, r²SCAN single point with Bader charges (22 atoms, 320 k-points): 30 s on 16 vCPUs (AMD EPYC)."]}}